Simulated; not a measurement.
{"title": "Ordered monolayers of R–PO(OH)₂ (R = octyl) on bare Au(111)", "method": "Plane-wave PAW DFT in VASP 6.6.1, at 0 K with no vibrations. rev-vdW-DF2 relaxed the structures, and r²SCAN+rVV10, optB88-vdW and BEEF-vdW are single points on those. The three vdW-DFs use VASP's recommended PAW datasets at 500 eV, and r²SCAN+rVV10 harder ones at 600 eV. The single points have real-space projectors, a dipole correction and on a metal a finer mesh of k-points than the relaxations. Smearing is Gaussian, of 0.15 eV on a metal and otherwise 0.03, and energies are extrapolated to none. At each density, rigid molecules with extended chains were packed from random starts, the learned potential PET-MAD-S with D3 relaxed and varied the best of those, and DFT relaxed the lowest few. The free molecule is the lowest of up to four conformers, with its chain extended. A second search on the potential began from the lowest arrangements of the heads and their protons that it had found with ethyl tails.", "known_errors": "This kind of calculation missed our marks against measured monolayers, each of which was compared at its measured density, or else at the one with the lowest energy per molecule. For 33 layers the change of work function was off by 0.5 to 0.6 eV (69 to 87%, by the functional), mostly too negative, which is about as poor as guessing one value. Only 8 of those were measured from a clean face, and there rev-vdW-DF2 was off by 0.4 eV (56%). The tilts of 22 were off by 23° (109%), mostly too large. The thicknesses of 13 were off by 18%, and the densities of 18 by 19%, both mostly too small. The energies are unchecked. A second, harder search of 55 random layers found a packing over 0.1 eV lower for 3 of them, by up to 0.3 eV (16%). It moved their changes of work function, which depend strongly on the packing, by about 0.14 eV (12%) on average, and by up to 1.6 eV. Finer k-points moved 16 layers' energies by at most 0.02 eV (0.3% on average). The layer is a perfect crystal with at most three molecules in its cell, on a flat face. So small a cell can space the heads unevenly, which overstates a layer's crowding. A real layer has disordered chains, domains and pinholes, and may rebuild the face, as thiolates do on Cu, Ag and Au by binding adatoms. The search started from the stated form of the head, with acidic protons free to move, so another form may be lower. No barrier to forming the layer, or to its falling apart, was calculated. The energies leave out the entropy that a gas loses on binding, and any solvent, so they don't by themselves say which density forms. ", "face": {"name": "bare Au(111)", "made": "The slab was cut from the bulk crystal, with 4 atomic layers. The lowest 2 are held at the bulk's places. It keeps the lattice constants of r²SCAN+rVV10, and was relaxed again in each layer's own cell.", "caveat": "The slab lacks the real face's herringbone reconstruction."}, "molecule": {"formula": "C₈H₁₉O₃P", "smiles": "OP(=O)(O)CCCCCCCC", "R": "octyl"}, "equation": "R–PO(OH)₂ → RPO₃H* + ½ H₂", "notation": "* marks what is on the face, and a negative energy is downhill from the clean face and the gas. A tilt is from the face's normal, and the thickness runs from the clean face's highest atom to each molecule's highest, both other than H, and is averaged over the cell's molecules. The change of work function is that of the vacuum level over the face, against that under the slab.", "layers": [{"molecules_per_nm²": 4.58, "area_per_molecule_Å²": 21.8, "molecules_in_the_cell": 1, "k_points": "9×9", "energy_of_the_equation_per_molecule_eV": {"rev-vdW-DF2": -1.04, "r²SCAN+rVV10": -1.21, "optB88-vdW": -1.43, "BEEF-vdW": -0.44}, "energy_per_area_in_rev-vdW-DF2_eV_per_nm²": -4.7, "change_of_work_function_eV": {"rev-vdW-DF2": -1.18, "r²SCAN+rVV10": -1.02, "optB88-vdW": -1.13, "BEEF-vdW": -0.92}, "work_function_of_the_clean_slab_eV": {"rev-vdW-DF2": 5.44, "r²SCAN+rVV10": 5.25, "optB88-vdW": 5.46, "BEEF-vdW": 5.34}, "tilt_of_each_tail_degrees": [39], "thickness_Å": 11.3, "gauche_bonds_within_the_cell's_tails": 0, "each_molecule's_bonds_to_the_face_Å": ["O–Au 2.21, O–Au 2.34"], "packings_relaxed_with_the_potential": 229, "DFT's_other_packings_above_it_eV_per_molecule": [0.05, 0.05]}, {"molecules_per_nm²": 3.92, "area_per_molecule_Å²": 25.5, "molecules_in_the_cell": 2, "k_points": "4×9", "energy_of_the_equation_per_molecule_eV": {"rev-vdW-DF2": -0.99, "r²SCAN+rVV10": -1.14, "optB88-vdW": -1.35, "BEEF-vdW": -0.46}, "energy_per_area_in_rev-vdW-DF2_eV_per_nm²": -3.9, "change_of_work_function_eV": {"rev-vdW-DF2": -0.67, "r²SCAN+rVV10": -0.53, "optB88-vdW": -0.65, "BEEF-vdW": -0.45}, "work_function_of_the_clean_slab_eV": {"rev-vdW-DF2": 5.49, "r²SCAN+rVV10": 5.3, "optB88-vdW": 5.51, "BEEF-vdW": 5.39}, "tilt_of_each_tail_degrees": [43, 47], "thickness_Å": 10.4, "gauche_bonds_within_the_cell's_tails": 0, "each_molecule's_bonds_to_the_face_Å": ["O–Au 2.33, O–Au 2.43", "O–Au 2.21, O–Au 2.25"], "packings_relaxed_with_the_potential": 236, "DFT's_other_packings_above_it_eV_per_molecule": [0.02, 0.1, 0.13]}, {"molecules_per_nm²": 3.43, "area_per_molecule_Å²": 29.1, "molecules_in_the_cell": 1, "k_points": "7×8", "energy_of_the_equation_per_molecule_eV": {"rev-vdW-DF2": -1.0, "r²SCAN+rVV10": -1.13, "optB88-vdW": -1.35, "BEEF-vdW": -0.51}, "energy_per_area_in_rev-vdW-DF2_eV_per_nm²": -3.4, "change_of_work_function_eV": {"rev-vdW-DF2": -0.83, "r²SCAN+rVV10": -0.7, "optB88-vdW": -0.8, "BEEF-vdW": -0.6}, "work_function_of_the_clean_slab_eV": {"rev-vdW-DF2": 5.46, "r²SCAN+rVV10": 5.26, "optB88-vdW": 5.48, "BEEF-vdW": 5.35}, "tilt_of_each_tail_degrees": [54], "thickness_Å": 9.3, "gauche_bonds_within_the_cell's_tails": 0, "each_molecule's_bonds_to_the_face_Å": ["O–Au 2.24, O–Au 2.32"], "packings_relaxed_with_the_potential": 233, "DFT's_other_packings_above_it_eV_per_molecule": [0.09, 0.29]}], "between_the_densities": {"molecules_per_nm²_with_the_lowest_energy_per_molecule": {"rev-vdW-DF2": 4.58, "r²SCAN+rVV10": 4.58, "optB88-vdW": 4.58, "BEEF-vdW": 3.43}, "one_density_is_within_0.05_eV_of_the_lowest_in_every_method": false, "energy_of_each_added_molecule_eV": {"from 3.43 to 3.92 per nm²": {"rev-vdW-DF2": -0.9, "r²SCAN+rVV10": -1.2, "optB88-vdW": -1.3, "BEEF-vdW": -0.1}, "from 3.92 to 4.58 per nm²": {"rev-vdW-DF2": -1.3, "r²SCAN+rVV10": -1.7, "optB88-vdW": -1.9, "BEEF-vdW": -0.4}}, "note": "An added molecule's energy is a small difference between two layers, which magnifies their errors several times."}, "structure_of_one_layer": {"molecules_per_nm²": 4.58, "cell_Å": [[-0.0, 5.022, 0.0], [-4.349, -2.511, 0.0], [0.0, 0.0, 42.0]], "atoms_Å": ["Au -2.90 1.67 1.00 held", "Au -1.45 0.84 3.37 held", "Au 0.01 -0.01 5.75", "Au -2.86 1.68 8.11", "Au -1.45 -0.84 1.00 held", "Au 0.00 3.35 3.37 held", "Au -2.88 0.00 5.76", "Au -1.43 -0.83 8.16", "Au 0.00 1.67 1.00 held", "Au -2.90 -1.67 3.37 held", "Au -1.45 2.52 5.77", "Au 0.02 1.69 8.10", "O -5.63 1.84 10.49", "P -4.23 2.18 10.99", "O -3.05 1.51 10.30", "O -4.02 3.79 10.91", "C -4.12 1.73 12.74", "C -2.77 2.10 13.37", "C -2.58 1.48 14.75", "C -1.25 1.85 15.41", "C -1.05 1.20 16.78", "C 0.27 1.59 17.45", "C 0.47 0.93 18.82", "C 1.79 1.33 19.48", "H -3.06 4.06 10.83", "H -4.27 0.64 12.76", "H -4.96 2.20 13.28", "H -2.67 3.20 13.44", "H -1.95 1.77 12.69", "H -2.65 0.38 14.67", "H -3.41 1.78 15.41", "H -1.19 2.96 15.52", "H -0.41 1.57 14.74", "H -1.89 1.47 17.44", "H -1.09 0.10 16.67", "H 1.12 1.32 16.79", "H 0.32 2.69 17.56", "H 0.43 -0.17 18.71", "H -0.37 1.20 19.48", "H 1.92 0.85 20.46", "H 1.84 2.42 19.64", "H 2.65 1.06 18.85"]}, "run_times": ["rev-vdW-DF2 relaxation of a molecule in VASP, with the learned potential PET-MAD-S choosing the steps, 4 runs (31 atoms): 406 to 775 s each on 32 vCPUs (AMD EPYC).", "single points of a molecule in VASP, in rev-vdW-DF2, optB88-vdW, BEEF-vdW (31 atoms): 419 s on 32 vCPUs (AMD EPYC).", "single points of a molecule in VASP, in r²SCAN+rVV10 (31 atoms): 472 s on 32 vCPUs (AMD EPYC).", "rev-vdW-DF2 relaxation of a molecule in VASP, with the learned potential PET-MAD-S choosing the steps (2 atoms): 160 s on 8 vCPUs (AMD EPYC).", "single points of a molecule in VASP, in rev-vdW-DF2, optB88-vdW, BEEF-vdW (2 atoms): 206 s on 8 vCPUs (AMD EPYC).", "single points of a molecule in VASP, in r²SCAN+rVV10 (2 atoms): 183 s on 8 vCPUs (AMD EPYC).", "search over packings with the learned potential PET-MAD-S and D3, 12 runs (24 to 46 atoms): 103 to 519 s each on 16 vCPUs (AMD EPYC, Intel Xeon).", "rev-vdW-DF2 relaxation in VASP, with the learned potential PET-MAD-S choosing the steps, 12 runs (12 to 46 atoms): 370 to 2,076 s each on 16 vCPUs (AMD EPYC, Intel Xeon).", "single points in VASP, in rev-vdW-DF2, optB88-vdW, BEEF-vdW, 5 runs (12 to 46 atoms): 998 to 2,439 s each on 16 vCPUs (AMD EPYC, Intel Xeon).", "single points in VASP, in r²SCAN+rVV10, 6 runs (12 to 88 atoms): 1,267 to 5,825 s each on 32 vCPUs (AMD EPYC, Intel Xeon).", "single points in VASP, in rev-vdW-DF2, with spin, 2 runs (42 to 46 atoms): 558 to 870 s each on 16 vCPUs (AMD EPYC).", "search over packings with the learned potential PET-MAD-S and D3, 6 runs (52 to 88 atoms): 321 to 635 s each on 32 vCPUs (AMD EPYC, Intel Xeon).", "rev-vdW-DF2 relaxation in VASP, with the learned potential PET-MAD-S choosing the steps, 4 runs (88 atoms): 1,458 to 2,991 s each on 32 vCPUs (AMD EPYC, Intel Xeon).", "single points in VASP, in rev-vdW-DF2, optB88-vdW, BEEF-vdW (88 atoms): 2,577 s on 32 vCPUs (AMD EPYC).", "single points in VASP, in rev-vdW-DF2, with spin (88 atoms): 840 s on 32 vCPUs (Intel Xeon)."]}